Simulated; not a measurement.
{"formula": "MgCdSnO4", "space_group": "Imma", "property": "effective masses", "method": {"name": "r²SCAN without spin–orbit coupling or phonons, as the bare bands' conductivity masses, averaged over each edge's carriers at 300 K", "program": "The DFT code and BoltzTraP2 26.3.1", "known_error": "In our tests against HSE06 with spin–orbit coupling, r²SCAN's mean masses were 8% off for the electrons of 12 semiconductors and 13% off for the holes of nine, which were mostly too light."}, "notes": ["A carrier's mass is the harmonic mean over directions.", "The distance to the next band is the least at one k-point, among the states within 0.1 eV of the edge.", "Coordinates of k are in the reciprocal axes of the conventional cell.", "The remaining notes are on the crystal's structure and ground state.", "The gap of an oxide of Zn, Cd, In or tetravalent Sn in r²SCAN is often half the real one."], "values": {"electron_mass_mₑ": 0.27, "electron_masses_by_direction_mₑ": {"along c": 0.26, "along b": 0.27, "along a": 0.28}, "electron_density_of_states_mass_mₑ": 0.26, "effective_density_of_conduction_states_at_300_K_per_cm3": 3.4e+18, "conduction_bottom_at": "Γ", "distance_to_the_next_conduction_band_eV": 3.51, "hole_mass_mₑ": 2.0, "hole_masses_by_direction_mₑ": {"along b": 0.84, "along c": 5.2, "along a": 8.5}, "hole_density_of_states_mass_mₑ": 4.6, "effective_density_of_valence_states_at_300_K_per_cm3": 2.4e+20, "valence_top_at": "near k = (0.28, 0, 0)", "distance_to_the_next_valence_band_eV": 0.05}, "structure": {"cell": {"a": 6.232, "b": 6.388, "c": 8.918}, "sites": [["Mg", "4c", 0.25, 0.25, 0.25], ["Cd", "4e", 0, 0.25, 0.6409], ["Sn", "4a", 0, 0, 0], ["O", "8h", 0, 0.0324, 0.227], ["O", "8i", 0.2204, 0.25, 0.0088]], "relaxed_in": "r²SCAN", "starting_structure": "a guess, made by putting other elements into another crystal's structure, and relaxing or resizing it with learned potentials"}, "ground_state": {"method": "r²SCAN", "program": "dft", "energy_above_hull_meV_per_atom": 0, "magnetic_order": "none"}, "run_times": {"this_property": ["r²SCAN single point with band energies, 3 runs (14 atoms, 4×4×4 k-mesh): from 8 s (bands at 1 k-point) to 20 s (bands at 83 k-points) on 4 vCPUs, summing to 45 s.", "r²SCAN single point with band energies, 4 runs (14 atoms, 4×4×4 k-mesh): from 10 s (bands at 320 k-points) to 21 s (bands at 276 k-points) on 16 vCPUs, summing to 52 s.", "BoltzTraP2, band interpolation and Boltzmann transport (14 atoms, 9 bands, 639 irreducible k-points): 35 s on 4 vCPUs (AMD EPYC).", "Together these used 19 vCPU-minutes."]}}